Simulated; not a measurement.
{"series": "Slip in zinc-blende AlN", "what_changes": "the fault or slip", "about": "These values are gathered from the members' own records, and the series may have further members that aren't given here. A pair of members is compared in the methods that have both. The methods disagree on it if two put it in opposite orders, each by more than any stated margin, and it's otherwise too close to tell if one is within that margin. Signs are counted likewise. A percentage is null where the mean size is within the margin. Agreement between methods doesn't show that they're right.", "quantities": [{"quantity": "the highest energy on the straight path, in mJ/m²", "methods_and_checks": ["r²SCAN relaxed a member in the DFT code, with plane waves and PAW, and any other functional is a single point on that structure, scaled to its own volume but for HSE06 and TASK. The energy of slip hasn't been checked against measurements."], "members": [{"member": "slip by 1/2[1 -1 0] on (1 1 0)", "r2SCAN": 3508.0, "HSE06": 3471.0, "PBEsol": 3142.0, "LDA": 3262.0}, {"member": "slip by 1/2[1 -1 0] on (1 1 1), in the glide set", "r2SCAN": 8669.0, "HSE06": 8824.0, "PBEsol": 8109.0, "LDA": 8527.0}, {"member": "slip by 1/2[1 -1 0] on (1 1 1), in the shuffle set", "r2SCAN": 2695.0, "HSE06": 2678.0, "PBEsol": 2403.0, "LDA": 2502.0}, {"member": "slip by 1/2[1 1 0] on (0 0 1)", "r2SCAN": 5510.0, "HSE06": 5530.0, "PBEsol": 4940.0, "LDA": 5148.0}, {"member": "slip by 1/6[1 1 -2] on (1 1 1), in the glide set", "r2SCAN": 2289.0, "HSE06": 2281.0, "PBEsol": 2172.0, "LDA": 2295.0}, {"member": "slip by 1/6[1 1 -2] on (1 1 1), in the glide set, beside an intrinsic fault, as in twinning", "r2SCAN": 2213.0, "HSE06": 2198.0, "PBEsol": 2103.0, "LDA": 2224.0}], "agreement": {"margin": 5.0, "all methods": {"on_each_member's_sign": {"agree": 6, "disagree": 0}, "on_each_pair's_order": {"agree": 15, "disagree": 0}}, "HSE06 against r2SCAN": {"on_each_member's_sign": {"agree": 6, "disagree": 0}, "on_each_pair's_order": {"agree": 15, "disagree": 0}, "mean_difference": 16.3, "mean_absolute_difference_as_percent_of_the_mean_size": 1.0, "mean_absolute_difference_in_changes_between_members_as_percent_of_their_mean_size": 2.5}, "PBEsol against r2SCAN": {"on_each_member's_sign": {"agree": 6, "disagree": 0}, "on_each_pair's_order": {"agree": 15, "disagree": 0}, "mean_difference": -336.0, "mean_absolute_difference_as_percent_of_the_mean_size": 8.1, "mean_absolute_difference_in_changes_between_members_as_percent_of_their_mean_size": 8.7}, "LDA against r2SCAN": {"on_each_member's_sign": {"agree": 6, "disagree": 0}, "on_each_pair's_order": {"agree": 15, "disagree": 0}, "mean_difference": -154.0, "mean_absolute_difference_as_percent_of_the_mean_size": 3.9, "mean_absolute_difference_in_changes_between_members_as_percent_of_their_mean_size": 6.2}}}, {"quantity": "the highest energy on the path that relaxes sideways, in mJ/m²", "methods_and_checks": ["r²SCAN relaxed a member in the DFT code, with plane waves and PAW, and any other functional is a single point on that structure, scaled to its own volume but for HSE06 and TASK. The energy of slip hasn't been checked against measurements."], "members": [{"member": "slip by 1/2[1 -1 0] on (1 1 1), in the glide set", "r2SCAN": 2288.0, "HSE06": 2281.0, "PBEsol": 2172.0, "LDA": 2295.0}, {"member": "slip by 1/2[1 1 0] on (0 0 1)", "r2SCAN": 5119.0, "HSE06": 5163.0, "PBEsol": 4658.0, "LDA": 4838.0}], "agreement": {"margin": 5.0, "all methods": {"on_each_member's_sign": {"agree": 2, "disagree": 0}, "on_each_pair's_order": {"agree": 1, "disagree": 0}}, "HSE06 against r2SCAN": {"on_each_member's_sign": {"agree": 2, "disagree": 0}, "on_each_pair's_order": {"agree": 1, "disagree": 0}, "mean_difference": 18.5, "mean_absolute_difference_as_percent_of_the_mean_size": 0.7, "mean_absolute_difference_in_changes_between_members_as_percent_of_their_mean_size": 1.8}, "PBEsol against r2SCAN": {"on_each_member's_sign": {"agree": 2, "disagree": 0}, "on_each_pair's_order": {"agree": 1, "disagree": 0}, "mean_difference": -288.0, "mean_absolute_difference_as_percent_of_the_mean_size": 7.8, "mean_absolute_difference_in_changes_between_members_as_percent_of_their_mean_size": 12.2}, "LDA against r2SCAN": {"on_each_member's_sign": {"agree": 2, "disagree": 0}, "on_each_pair's_order": {"agree": 1, "disagree": 0}, "mean_difference": -137.0, "mean_absolute_difference_as_percent_of_the_mean_size": 3.9, "mean_absolute_difference_in_changes_between_members_as_percent_of_their_mean_size": 10.2}}}]}